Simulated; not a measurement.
{"property": "nucleation of a metal on a surface: a small cluster, flat against heaped", "metal": "Co", "atoms": 3, "substrate": "bare GaN(10-10)", "series": ["Co clusters on bare GaN(10-10), by the number of atoms", "Clusters of 3 atoms on bare GaN(10-10), by the metal", "Clusters of 3 Co atoms, by the substrate"], "slab": "The slab was cut from the bulk crystal, with 4 bilayers and a bare, relaxed back. The lowest 2 are held. Its cell has 96 atoms.", "method": "Plane-wave PAW DFT, with a dipole correction, a 2×2 k-mesh and 0.03 eV of Gaussian smearing, from which the energies are extrapolated to none. r²SCAN+rVV10 (cutoff 510 eV) chose the structures. PBEsol (510 eV) and rev-vdW-DF2 (510 eV) relaxed those again wherever they give a value, with no wider search. All are on r²SCAN+rVV10's lattice. In the DFT code each final energy had a search for lower electronic states with collinear spins, which doesn't try every magnetic order. There is no spin–orbit, zero-point or thermal term, and no vibrations were calculated. The free atom is in each method's lowest state, which needn't be the real atom's.", "search": "The learned potentials PET-MAD-S v1.6.0 and PET-OMat-S v1.0.0 (with D3) and a third one relaxed 370 random, grown and altered starts, and any that split or came within 4.3 Å of its periodic image was dropped. r²SCAN+rVV10 at 450 eV on a 1×1 k-mesh shifted off Γ began to relax 17 of their low structures, and went on with 7, of which 6 had the full settings. A potential also chose some of the relaxations' steps, but every structure here ends on DFT's own forces (at most 0.06 eV/Å, or 0.08 in the other relaxed methods). In PBEsol and rev-vdW-DF2 the lone adatom is a lower one, at another site or spin than the one that is printed, from a separate search for its diffusion in the same cell. The clusters had no such search, so that is left out of the agreement on the binding's sign.", "definitions": "A cluster is heaped if an atom sits on top of others, or stands over 1.2 Å above one and clearly further from the slab, so an upright one counts. Any other is called flat, and can be tilted, puckered or even three-dimensional. Either may be a saddle. One under which a bond of the slab has parted counts apart, as reacted. Reactions, alloying and defects weren't searched for. But for their difference, the energies are of the lower of flat and heaped, and a positive binding is a gain.", "known_errors": "This method missed our own marks against measurements. In r²SCAN+rVV10, dimers' binding on metals had a median error of 47% (0.09 eV; always guessing the measured median gives 34%), too strong in 6 of 14, with the right sign in 10 of 11 changes over 0.1 eV. Lone atoms' binding, nearly all on metals, had a median error of 26% (0.53 eV; always guessing the measured median gives 15%), too strong in 21 of 26, with the right sign in 48 of 62 changes over 0.1 eV. Whether the flat cluster of six is the lower gave the observed wetting in 50 of 59 pairs, and wrongly said 'wets' in 9 and 'does not wet' in 0, while guessing that metals alone are wetted gets 50. No nitride, silica or passivated face was among these. A search of twice the effort from another seed, on 25 random pairs of this sort, ended over 0.1 eV lower for 8 of 129 structures and as much higher for 1 (by at most 1.2 eV, or 11% of that one's binding against free atoms). It found 6 forms that the first hadn't, and missed 3. With a denser mesh (and a metal one layer thicker) or a wider sheet, the binding per atom of 12 clusters of four against free atoms moved by at most 0.09 eV (2%). Heaped less flat moved by at most 0.11 eV (10% of its mean size), but for one case whose new search missed the lowest heap, by 2.0 eV.", "doubts": ["Some of these results are doubtful; see the notes after them."], "energies_eV": {"binding per atom, against lone adatoms": {"r²SCAN+rVV10": 0.56, "PBEsol": 0.87, "rev-vdW-DF2": 0.85}, "binding of the last atom, against a lone adatom": {"r²SCAN+rVV10": 0.8, "PBEsol": 1.21, "rev-vdW-DF2": 1.07}, "energy per atom over the bulk metal": {"r²SCAN+rVV10": 1.53, "PBEsol": 1.77, "rev-vdW-DF2": 1.56}, "binding per atom, against free atoms": {"r²SCAN+rVV10": 3.36, "PBEsol": 4.05, "rev-vdW-DF2": 3.61}}, "structures_in_r²SCAN+rVV10": {"surface_cell_ang": [[10.85, 0.0], [-4.94, 9.09]], "flat": {"shape": "planar", "raised_atoms": 0, "distances_between_neighbours_ang": [2.25, 2.28, 2.37], "each_atom's_nearest_in_the_slab_ang": ["Ga 2.60, Ga 2.61", "N 1.91", "N 1.91"], "heights_over_the_clean_slab's_highest_atom_but_H_ang": [2.14, 1.5, 1.48], "largest_move_of_a_slab_atom_but_H_ang": 0.34, "bader_charge_e": 0.59, "atoms'_Hirshfeld_moments_muB": [1.8, 1.9, 1.7], "moment_of_the_cell_muB": 5.0, "highest_filled_and_lowest_empty_level_on_the_mesh_from_the_vacuum_eV": [-4.18, -3.52], "binding_within_the_cluster_lifted_off_and_frozen_eV": 4.38, "binding_of_that_frozen_cluster_to_the_slab_eV": 5.7, "distance_to_its_periodic_image_ang": 8.6, "atoms_from_its_middle_ang": ["Co -0.61 1.05 0.43", "Co 1.34 0.04 -0.21", "Co -0.73 -1.10 -0.22"], "nearest_slab_atoms_ang": ["N 2.22 -0.81 -1.67", "N -0.58 -2.33 -1.68", "Ga -2.06 0.53 -1.66", "Ga 0.63 2.01 -1.66", "Ga 0.50 -0.98 -2.64", "N -0.40 0.69 -2.72", "Ga 3.36 0.53 -2.54", "Ga -2.32 -2.55 -2.54", "N 2.38 2.19 -2.59", "N -3.00 2.16 -1.69", "N -0.23 3.68 -1.69"]}, "heaped": {"shape": "planar", "raised_atoms": 1, "distances_between_neighbours_ang": [2.16, 2.21, 2.46], "each_atom's_nearest_in_the_slab_ang": ["N 3.89", "Ga 2.42", "N 1.89"], "heights_over_the_clean_slab's_highest_atom_but_H_ang": [3.78, 2.53, 1.64], "largest_move_of_a_slab_atom_but_H_ang": 0.39, "bader_charge_e": 0.42, "atoms'_Hirshfeld_moments_muB": [2.6, 2.2, 2.1], "moment_of_the_cell_muB": 7.0, "highest_filled_and_lowest_empty_level_on_the_mesh_from_the_vacuum_eV": [-4.31, -3.25], "binding_within_the_cluster_lifted_off_and_frozen_eV": 4.33, "binding_of_that_frozen_cluster_to_the_slab_eV": 4.0, "distance_to_its_periodic_image_ang": 8.3, "atoms_from_its_middle_ang": ["Co 0.51 -0.55 1.13", "Co -0.74 1.16 -0.12", "Co 0.24 -0.61 -1.01"], "nearest_slab_atoms_ang": ["N 0.67 -1.45 -2.65", "Ga -0.91 1.45 -2.52", "Ga 1.78 -0.08 -3.51", "Ga -1.09 -1.64 -3.51", "N -1.80 3.10 -2.64", "Ga 1.55 -3.07 -2.89", "N 0.81 1.57 -3.55"]}}, "lone_adatom": {"binding_against_the_free_atom_eV": {"r²SCAN+rVV10": 2.8, "PBEsol": 3.18, "rev-vdW-DF2": 2.76}, "in_r²SCAN+rVV10": {"each_atom's_nearest_in_the_slab_ang": ["N 1.91"], "heights_over_the_clean_slab's_highest_atom_but_H_ang": [1.51], "largest_move_of_a_slab_atom_but_H_ang": 0.38, "bader_charge_e": 0.36, "atoms'_Hirshfeld_moments_muB": [2.7], "moment_of_the_cell_muB": 3.0, "highest_filled_and_lowest_empty_level_on_the_mesh_from_the_vacuum_eV": [-4.85, -3.71]}}, "free_atom's_unpaired_electrons": {"r²SCAN+rVV10": 3.0, "PBEsol": 3.0, "rev-vdW-DF2": 3.0, "HSE06+D3(BJ)": 3.0}, "bulk_metal_cohesive_energy_eV": {"r²SCAN+rVV10": 4.89, "PBEsol": 5.82, "rev-vdW-DF2": 5.17}, "fcc_Co_over_the_hcp_that_is_the_reference_eV": {"r²SCAN+rVV10": -0.04, "PBEsol": 0.02, "rev-vdW-DF2": 0.02}, "clean_slab_in_r²SCAN+rVV10": {"band_edges_from_the_vacuum_on_a_2x2_mesh_through_Gamma_eV": [-5.87, -3.91]}, "other_runs": "Those of the lone adatom, the clean slab and the other references are in this pair's record of two atoms, and each smaller cluster's in its own.", "notes_on_the_results": {"doubts": ["The lone adatom is only metastable. A separate search found one that stretches or opens a bond of the surface, and is more strongly bound by 0.60 eV in r²SCAN+rVV10 (18% of its binding).", "With 3 Co, a heaped structure that was about 0.8 eV lower on the rough settings didn't keep that form as it was relaxed further. So the heaped one that is left lies high, and the energies that would rest on it are left out."]}, "run_times": ["relaxations with a learned potential, and not DFT, 4 runs (99 atoms): 1 to 11 s each on one shared H100.", "search for a cluster's structures on the learned potential PET-MAD-S v1.6.0 (99 atoms): 723 s on 8 vCPUs (AMD EPYC).", "search for a cluster's structures on the learned potential PET-OMat-S v1.0.0 (99 atoms): 320 s on 8 vCPUs (AMD EPYC).", "r²SCAN+rVV10 points of a first look at a cluster, in the DFT code, 9 runs (99 atoms): 186 to 1,450 s each on 8 vCPUs (AMD EPYC, Intel Xeon).", "r²SCAN+rVV10 points of a first look at a cluster (first steps chosen on PET-MAD-S v1.6.0, corrected to them), in the DFT code, 6 runs (99 atoms): 130 to 379 s each on 8 vCPUs (AMD EPYC, Intel Xeon).", "r²SCAN+rVV10 points of a first look at a cluster (first steps chosen on PET-OMat-S v1.0.0, corrected to them), in the DFT code, 2 runs (99 atoms): 172 to 722 s each on 8 vCPUs (AMD EPYC, Intel Xeon).", "r²SCAN+rVV10 points that relax a cluster (first steps chosen on PET-OMat-S v1.0.0, corrected to them), in the DFT code, 2 runs (99 atoms): 98 to 1,877 s each on 8 vCPUs (AMD EPYC).", "r²SCAN+rVV10 points that relax a cluster (first steps chosen on PET-MAD-S v1.6.0, corrected to them), in the DFT code, 2 runs (99 atoms): 290 to 901 s each on 8 vCPUs (AMD EPYC, Intel Xeon).", "r²SCAN+rVV10 points that relax a cluster, with the search for lower states (first steps chosen on PET-OMat-S v1.0.0, corrected to them), in the DFT code, 2 runs (99 atoms): 1,480 to 2,507 s each on 16 vCPUs (Intel Xeon).", "r²SCAN+rVV10 points that relax a cluster, with the search for lower states (first steps chosen on PET-MAD-S v1.6.0, corrected to them), in the DFT code (99 atoms): 6,554 s on 16 vCPUs (AMD EPYC 9755).", "r²SCAN+rVV10 points that relax a cluster, in the DFT code, 3 runs (99 atoms): 462 to 858 s each on 8 vCPUs (AMD EPYC 9755, Intel Xeon).", "r²SCAN+rVV10 points that relax a cluster, with the search for lower states, in the DFT code, 4 runs (99 atoms): 2,629 to 4,267 s each on 16 vCPUs (AMD EPYC, AMD EPYC 9755).", "PBEsol points that relax a cluster, with the search for lower states (first steps chosen on PET-OMat-S v1.0.0, corrected to them), in the DFT code (99 atoms): 468 s on 16 vCPUs (AMD EPYC).", "rev-vdW-DF2 points that relax a cluster, with the search for lower states (first steps chosen on PET-OMat-S v1.0.0, corrected to them), in the DFT code (99 atoms): 1,182 s on 16 vCPUs (AMD EPYC 9755).", "r²SCAN+rVV10 single points of a cluster lifted off its slab, with the search for lower states, in the DFT code, 2 runs (3 atoms): 479 to 900 s each on 8 vCPUs (AMD EPYC 9755).", "PBEsol points that relax a cluster, with the search for lower states, in the DFT code (99 atoms): 1,344 s on 16 vCPUs (Intel Xeon).", "rev-vdW-DF2 points that relax a cluster, with the search for lower states, in the DFT code (99 atoms): 1,888 s on 16 vCPUs (Intel Xeon)."]}